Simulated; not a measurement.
{"formula": "Ti2PtP2", "space_group": "P6_3/mmc", "property": "Bader charges", "method": {"name": "r²SCAN, with Bader's analysis of the density", "program": "our DFT code", "known_error": "In our tests on over 100 crystals, our DFT code's and VASP's mean charges of an element differed by 0.01 e in the median, and by about 0.3 e at most, in perchlorates, where our DFT code's match a calculation with all the electrons."}, "notes": ["Sites are numbered by element in the order of the structure's list, and are given only where an element's atoms differ by 0.05 e or more.", "A Bader charge is not an oxidation state: in a salt it's usually smaller, and in an alloy it also counts how the atoms share the space.", "Our own script averages the atoms' charges, and gives any maximum of the density on a bond between two like atoms of a non-metal or metalloid to those atoms.", "Electrons between the atoms, as in an electride, count as an atom's unless the density has a maximum there.", "The values leave out spin–orbit coupling."], "structure": {"cell": {"a": 3.84, "c": 12.339}, "sites": [["Ti", "4f", "1/3", "2/3", 0.5989], ["Pt", "2b", 0, 0, 0.25], ["P", "2a", 0, 0, 0], ["P", "2c", "1/3", "2/3", 0.25]], "relaxed_in": "r²SCAN", "starting_structure": "a guess, made by putting other elements into a known structure and scaling its cell"}, "values": {"mean_charges_e": {"Ti": 1.52, "Pt": -1.07, "P": -0.98}, "charges_of_unlike_sites_e": {"P1": -1.64, "P2": -0.32}, "mean_basin_volumes_Å3": {"Ti": 10.4, "Pt": 19.3, "P": 19.3}}, "ground_state": {"method": "r²SCAN", "program": "our DFT code", "energy_above_hull_meV_per_atom": 187, "magnetic_order": "none"}, "run_times": {"this_property": ["Our DFT code, r²SCAN single point with Bader charges (10 atoms, 676 k-points): 23 s on 4 vCPUs (AMD EPYC)."]}}